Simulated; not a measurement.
{"formula": "Ba3Pt8Ga", "space_group": "R3m", "property": "Bader charges", "method": {"name": "r²SCAN, with Bader's analysis of the density", "program": "our DFT code", "known_error": "In our tests on over 100 crystals, our DFT code's and VASP's mean charges of an element differed by 0.01 e in the median, and by about 0.3 e at most, in perchlorates, where our DFT code's match a calculation with all the electrons."}, "notes": ["Sites are numbered by element in the order of the structure's list, and are given only where an element's atoms differ by 0.05 e or more.", "A Bader charge is not an oxidation state: in a salt it's usually smaller, and in an alloy it also counts how the atoms share the space.", "Our own script averages the atoms' charges, and gives any maximum of the density on a bond between two like atoms of a non-metal or metalloid to those atoms.", "Electrons between the atoms, as in an electride, count as an atom's unless the density has a maximum there.", "The values leave out spin–orbit coupling."], "caution": "The crystal's structure or ground state is in some doubt; see the notes after the results.", "values": {"mean_charges_e": {"Ba": 1.27, "Pt": -0.54, "Ga": 0.5}, "charges_of_unlike_sites_e": {"Pt1": -0.43, "Pt2": -0.58, "Pt3": -0.51, "Pt4": -0.59}, "mean_basin_volumes_Å3": {"Ba": 21.5, "Pt": 20.7, "Ga": 17.5}}, "structure": {"cell": {"a": 5.625, "c": 27.075}, "sites": [["Ba", "3a", 0, 0, 0], ["Ba", "3a", 0, 0, 0.13], ["Ba", "3a", 0, 0, 0.5158], ["Pt", "3a", 0, 0, 0.3152], ["Pt", "3a", 0, 0, 0.8171], ["Pt", "9b", 0.1665, 0.8335, 0.9015], ["Pt", "9b", 0.1664, 0.8336, 0.399], ["Ga", "3a", 0, 0, 0.6569]], "relaxed_in": "r²SCAN", "starting_structure": "a guess, made by putting other elements into a known structure and scaling its cell"}, "ground_state": {"method": "r²SCAN", "program": "our DFT code", "energy_above_hull_meV_per_atom": 95, "magnetic_order": "none"}, "notes_on_the_results": {"notes": ["The remaining notes are on the crystal's structure and ground state.", "The crystal's relaxation moved far from the starting structure."]}, "run_times": {"this_property": ["Our DFT code, r²SCAN single point with Bader charges (12 atoms, 392 k-points): 91 s on 4 vCPUs (Intel Xeon)."]}}